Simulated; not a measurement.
{"material": "I-42m Cu₂HgGeS₄(001) on Pnnm FeP₂(101)", "family": "junctions of semiconductors and insulators", "design": {"substrate": "FeP2", "film": "Cu2HgGeS4", "fit": 1}, "method": "One abrupt interface between two stoichiometric slabs in vacuum, at 0 K, with the film strained to the substrate. Indices are on the axes of each space group's standard setting. Each crystal was relaxed beforehand in r²SCAN+rVV10 in VASP. The learned potential PET-MAD ranked its faces and endings, and with D3 chose the arrangement, and but for magnetic metals and some other magnets set the film's thinning and inner displacements and each slab's far face, which DFT holds as they are. r²SCAN+rVV10 in our DFT code (PAW, 480 eV, dipole correction) relaxed up to 6 Å on each side of the interface, and the same atoms of each slab alone, for up to three pairs of endings. The values are those of the pair with the highest work of separation less the cost of its two cuts, which is the potential's less what the bare slabs gain in DFT. Band edges are those of the unstrained bulk crystals in HSE06, plus any spin–orbit shift from r²SCAN in VASP, lined up by the atoms' potentials in each slab's middle, and followed to the interface along any field there.", "check_against_measurements": {"summary": "The valence offsets were compared with published measurements on 103 pairs, whatever face was measured, and the conduction offsets on 40, many of them derived from measured gaps. They were 0.91 and 0.93 eV off (root mean square). Half of the valence offsets were within 0.38 eV, but 19 missed by over 1 eV, and the worst by 3.9 eV. Sorted afterwards, those with a face that is said to be made neutral by a partly filled plane, or with a warning of a field, did no better than predicting no change, and those with a gap of over 6 eV were about 1.2 eV off. The work and the dipole are unchecked. About a fifth of the library was added after this comparison: most of its magnets, ordered alloys and semimetals, every crystal of over 24 atoms, and those with Pr, Nd or a noble gas.", "properties": {"valence offset": {"bar": "missed, with a mean error in a change of 0.92 eV, against a bar of 0.35 and 1.76 for predicting no change", "least_change_taken_as_resolved": "0.95 eV"}, "conduction offset": {"bar": "missed, with a mean error in a change of 0.70 eV, against a bar of 0.35 and 1.42 for predicting no change", "least_change_taken_as_resolved": "0.95 eV"}}}, "warnings": ["Spin–orbit coupling may close or invert Cu₂HgGeS₄'s gap, which these edges don't allow for, so they may be out by a few tenths of an eV.", "Nothing tests how far the two crystals would react in time, or whether this interface could be grown. Other faces, endings or oxygen contents can give very different values."], "caution": "Some of these results are doubtful; see the notes after them.", "substrate": {"formula": "FeP2", "space_group": "Pnnm", "lattice_lengths_A": [4.918, 5.621, 2.711], "face": "(101)", "cells_in_the_ending": 1, "outer_planes_before_relaxing": "P₂, Fe₂ at 0.4 Å, P₂ at 0.8 Å, P₂ at 2.4 Å", "on_the_relaxed_bare_face": "each element's outermost atom lies at a depth of 0.0 Å for P and 0.3 Å for Fe", "hse06_gap_eV": 1.61, "r2scan_rvv10_gap_without_spin_orbit_coupling_eV": 0.68, "spin_orbit_coupling_included": false, "bare_ionisation_energy_eV": 5.75, "bare_electron_affinity_eV": 4.14}, "film": {"formula": "Cu2HgGeS4", "space_group": "I-42m", "lattice_lengths_A": [5.491, 5.491, 10.44], "face": "(001)", "cells_in_the_ending": 1, "outer_planes_before_relaxing": "Cu, S₂ at 1.2 Å, HgGe at 2.6 Å (the cut goes through a plane of Cu₂, and leaves it partly filled, with Cu)", "on_the_relaxed_bare_face": "each element's outermost atom lies at a depth of 0.0 Å for Cu, 0.1 Å for S, 1.4 Å for Hg and 1.5 Å for Ge", "note": "The lattice lengths are the unstrained crystal's, and the bare levels the strained film's.", "hse06_gap_eV": 1.08, "r2scan_rvv10_gap_without_spin_orbit_coupling_eV": 0.31, "spin_orbit_coupling_included": true, "bare_ionisation_energy_eV": 5.51, "bare_electron_affinity_eV": 4.43}, "fit": "1 cell of Cu₂HgGeS₄(001) on 1 of FeP₂(101), with [010] along [10-1], in 31.6 Å² and 100 atoms; the film is strained by +2.4% and +2.3% in the plane and −3.2% along its normal", "values": {"valence_offset_eV": 0.09, "conduction_offset_eV": -0.44, "work_of_separation_J_per_m2": 1.13, "shortest_distance_across_A": 2.26, "interface_dipole_eV": -0.15, "alignment": "between types I and II, as the two valence edges are nearly level"}, "standard_errors": {}, "definitions": {"valence_offset_eV": "The film's valence edge less the substrate's.", "conduction_offset_eV": "The film's conduction edge less the substrate's.", "work_of_separation_J_per_m2": "The energy to part the interface into two relaxed slabs, with the film still strained.", "shortest_distance_across_A": "The shortest distance between an atom of the substrate and one of the film.", "interface_dipole_eV": "How far joining raises the film's levels against the substrate's, from where a common vacuum level puts them."}, "search": ["the learned potential PET-MAD, with D3's dispersion, relaxed 32 placings, and has a work of separation of 1.13 J/m² for this one", "FeP₂ ends, before relaxing and in one cell of its face, in P₂, Fe₂ at 0.4 Å, P₂ at 0.8 Å, P₂ at 2.4 Å", "Cu₂HgGeS₄ ends, before relaxing and in one cell of its face, in Cu, S₂ at 1.2 Å, HgGe at 2.6 Å (the cut goes through a plane of Cu₂, and leaves it partly filled, with Cu)"], "other_endings": [], "bonding": "shortest distance across 2.26 Å (Cu–P, the film's atom first); contacts within 1.17 times their covalent radii and 0.7 Å of both atoms' shortest: Cu–P 6.3 per nm² at 2.26–2.75 Å, S–Fe 6.3 per nm² at 2.36–2.54 Å, Cu–Fe 3.2 per nm² at 2.53 Å", "structure": {"cell_A": [[5.616, 0.0, 0.0], [0.0, 5.621, 0.0], [0.0, 0.0, 60.48]], "symbols": "P P Fe Fe P P P P Fe Fe P P P P Fe Fe P P P P Fe Fe P P P P Fe Fe P P P P Fe Fe P P P P Fe Fe P P P P Fe Fe P P P P Fe Fe P P P P Fe Fe P P Cu S S Hg Ge S S Cu Cu S S Hg Ge S S Cu Cu S S Hg Ge S S Cu Cu S S Hg Ge S S Cu Cu S S Hg Ge S S Cu", "substrate_atoms": 60, "positions_from_the_learned_potential_A": [[5.4, 3.59, 6.77], [2.59, 4.85, 6.77], [0.58, 5.57, 7.11], [3.39, 2.87, 7.12], [1.34, 2.06, 7.25], [4.14, 0.76, 7.25], [4.11, 3.54, 9.01], [1.31, 4.9, 9.01], [4.84, 0.01, 9.42], [2.03, 2.8, 9.42], [5.6, 2.06, 9.8], [2.79, 0.75, 9.8], [2.81, 3.55, 11.36], [5.62, 4.89, 11.36], [3.54, 0.0, 11.76], [0.74, 2.81, 11.76], [4.28, 2.08, 12.17], [1.47, 0.73, 12.17], [1.5, 3.55, 13.73], [4.31, 4.89, 13.73], [2.24, 0.0, 14.14], [5.04, 2.81, 14.14], [2.97, 2.08, 14.54], [0.16, 0.73, 14.54], [0.19, 3.55, 16.1], [3.0, 4.89, 16.1], [0.93, 0.0, 16.51], [3.73, 2.81, 16.51], [1.66, 2.08, 16.92], [4.47, 0.73, 16.92], [4.5, 3.55, 18.48], [1.69, 4.89, 18.48], [5.23, 0.0, 18.88], [2.43, 2.81, 18.88], [0.35, 2.08, 19.29], [3.16, 0.73, 19.29], [3.19, 3.55, 20.85], [0.38, 4.89, 20.85], [3.93, 0.0, 21.26], [1.12, 2.81, 21.26], [4.66, 2.08, 21.66], [1.85, 0.73, 21.66], [1.88, 3.55, 23.23], [4.69, 4.89, 23.23], [2.62, 0.0, 23.63], [5.42, 2.81, 23.63], [3.37, 2.08, 24.02], [0.55, 0.73, 24.02], [0.59, 3.56, 25.57], [3.39, 4.88, 25.58], [1.34, 5.61, 25.97], [4.14, 2.82, 25.99], [2.07, 2.1, 26.37], [4.87, 0.71, 26.39], [4.99, 3.55, 27.98], [2.16, 4.88, 27.96], [0.15, 0.01, 28.31], [2.91, 2.81, 28.4], [0.9, 2.05, 28.44], [3.66, 0.75, 28.59], [4.35, 4.07, 53.71], [0.4, 2.76, 53.61], [2.69, 5.39, 53.61], [4.34, 1.27, 52.32], [1.54, 4.08, 52.18], [2.81, 2.81, 50.82], [0.26, 5.36, 50.82], [1.54, 1.27, 49.69], [4.35, 4.08, 49.69], [3.09, 0.0, 48.54], [5.61, 2.53, 48.54], [1.54, 4.08, 47.16], [4.35, 1.27, 47.16], [5.61, 0.01, 45.78], [3.08, 2.53, 45.78], [4.35, 4.08, 44.64], [1.54, 1.27, 44.64], [0.28, 2.81, 43.49], [2.8, 5.35, 43.49], [4.35, 1.27, 42.11], [1.54, 4.08, 42.11], [2.8, 2.82, 40.73], [0.27, 5.34, 40.73], [1.54, 1.27, 39.58], [4.35, 4.08, 39.58], [3.09, 0.0, 38.43], [5.61, 2.53, 38.43], [1.54, 4.08, 37.06], [4.35, 1.27, 37.05], [5.61, 0.01, 35.67], [3.08, 2.53, 35.67], [4.38, 4.05, 34.55], [1.51, 1.31, 34.54], [0.25, 2.8, 33.32], [2.76, 5.31, 33.48], [4.27, 1.11, 32.05], [1.55, 4.09, 32.0], [3.06, 3.01, 30.71], [0.63, 0.02, 30.66], [4.25, 4.71, 30.08]], "relaxed_positions_A": [[5.4, 3.59, 6.77], [2.59, 4.85, 6.77], [0.58, 5.57, 7.11], [3.39, 2.87, 7.12], [1.34, 2.06, 7.25], [4.14, 0.76, 7.25], [4.11, 3.54, 9.01], [1.31, 4.9, 9.01], [4.84, 0.01, 9.42], [2.03, 2.8, 9.42], [5.6, 2.06, 9.8], [2.79, 0.75, 9.8], [2.81, 3.55, 11.36], [5.62, 4.89, 11.36], [3.54, 0.0, 11.76], [0.74, 2.81, 11.76], [4.28, 2.08, 12.17], [1.47, 0.73, 12.17], [1.5, 3.55, 13.73], [4.31, 4.89, 13.73], [2.24, 0.0, 14.14], [5.04, 2.81, 14.14], [2.97, 2.08, 14.54], [0.16, 0.73, 14.54], [0.19, 3.55, 16.1], [3.0, 4.89, 16.1], [0.93, 0.0, 16.51], [3.73, 2.81, 16.51], [1.66, 2.08, 16.92], [4.47, 0.73, 16.92], [4.5, 3.55, 18.48], [1.69, 4.89, 18.48], [5.23, 0.0, 18.88], [2.43, 2.81, 18.88], [0.35, 2.08, 19.29], [3.16, 0.73, 19.29], [3.19, 3.55, 20.85], [0.38, 4.89, 20.85], [3.93, 0.0, 21.26], [1.12, 2.81, 21.26], [4.66, 2.08, 21.66], [1.85, 0.73, 21.66], [1.88, 3.55, 23.23], [4.69, 4.89, 23.23], [2.62, 0.0, 23.63], [5.42, 2.81, 23.63], [3.37, 2.07, 24.03], [0.54, 0.73, 24.04], [0.56, 3.56, 25.58], [3.36, 4.88, 25.61], [1.3, 5.61, 25.99], [4.1, 2.81, 26.02], [2.04, 2.07, 26.38], [4.82, 0.72, 26.44], [4.86, 3.58, 28.04], [2.07, 4.89, 28.0], [0.04, 0.04, 28.33], [2.8, 2.8, 28.4], [0.78, 2.05, 28.5], [3.53, 0.72, 28.78], [4.44, 4.16, 53.82], [0.5, 2.85, 53.72], [2.78, 5.48, 53.72], [4.43, 1.36, 52.42], [1.63, 4.17, 52.28], [2.9, 2.9, 50.92], [0.36, 5.45, 50.93], [1.63, 1.36, 49.79], [4.44, 4.17, 49.8], [3.18, 0.1, 48.65], [5.7, 2.63, 48.65], [1.63, 4.17, 47.27], [4.44, 1.36, 47.27], [5.7, 0.1, 45.89], [3.17, 2.63, 45.89], [4.44, 4.17, 44.74], [1.63, 1.36, 44.74], [0.37, 2.91, 43.59], [2.89, 5.44, 43.59], [4.44, 1.36, 42.21], [1.63, 4.17, 42.21], [2.89, 2.91, 40.83], [0.37, 5.44, 40.83], [1.63, 1.36, 39.69], [4.44, 4.17, 39.69], [3.18, 0.1, 38.54], [5.7, 2.63, 38.54], [1.63, 4.17, 37.16], [4.44, 1.36, 37.16], [5.7, 0.1, 35.78], [3.17, 2.63, 35.78], [4.49, 4.14, 34.64], [1.6, 1.4, 34.62], [0.34, 2.88, 33.4], [2.85, 5.37, 33.6], [4.23, 1.32, 32.12], [1.62, 4.21, 32.08], [3.12, 3.18, 30.71], [0.71, 0.16, 30.78], [4.34, 4.96, 30.37]], "largest_force_eV_per_A": 0.064}, "notes_on_the_results": {"known_limit": "Our DFT code often warns that a k-mesh, which is shifted off Γ, lacks the crystal's symmetry. For 107 bulk crystals with that warning, the HSE06 gaps were within 0.1 eV of VASP's. Its effect on the slabs is untested. ", "warnings": ["The slab of FeP₂ carries a field, by which its levels are put 0.26 eV lower at the interface than in its middle. The values are less sure for that.", "Alone, the slab of FeP₂ has states deep in its gap, as a face that isn't fully reconstructed does. Its bare levels, the dipole and the work may therefore be far from a real surface's, and so may the line-up where the crystals hardly bond.", "Cu₂HgGeS₄'s bare levels, and so the dipole, are those of its partly filled plane, and may be far from a real surface's. So may the line-up, where the crystals hardly bond."]}, "run_times": ["structure search with the learned potential PET-MAD and D3 (100 atoms): 200 s on 16 vCPUs (AMD EPYC).", "r²SCAN+rVV10 potentials and edges of a bulk crystal in our DFT code, 2 runs (6 to 8 atoms): 6 to 7 s each on 16 vCPUs (AMD EPYC).", "HSE06 band edges of a bulk crystal in our DFT code, 2 runs (6 to 8 atoms): 6 to 14 s each on 16 vCPUs (AMD EPYC).", "r²SCAN+rVV10 relaxation of a slab in our DFT code, 3 runs (40 to 100 atoms): 185 to 2,076 s each on 16 vCPUs (Intel Xeon).", "r²SCAN+rVV10 single point of a slab in our DFT code, 3 runs (40 to 100 atoms): 27 to 143 s each on 16 vCPUs (Intel Xeon)."]}